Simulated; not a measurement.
{"material": "I4/m Ti₅Se₄(110) on P6₃/mmc MoS₂(0001)", "family": "metals on semiconductors and insulators", "design": {"substrate": "MoS2", "film": "Ti5Se4", "fit": 1}, "method": "One abrupt interface between two stoichiometric slabs in vacuum, at 0 K, with the film strained to the substrate. Indices are on the axes of each space group's standard setting. Each crystal was relaxed beforehand in r²SCAN+rVV10 in VASP. The learned potential PET-MAD ranked its faces and endings, and with D3 chose the arrangement, and but for magnetic metals and some other magnets set the film's thinning and inner displacements and each slab's far face, which DFT holds as they are. r²SCAN+rVV10 in our DFT code (PAW, 480 eV, dipole correction) relaxed up to 6 Å on each side of the interface, and the same atoms of each slab alone, for up to three pairs of endings. The values are those of the pair with the highest work of separation less the cost of its two cuts, which is the potential's less what the bare slabs gain in DFT. Band edges are those of the unstrained bulk crystals in HSE06, plus any spin–orbit shift from r²SCAN in VASP, lined up by the atoms' potentials in each slab's middle, and followed to the interface along any field there.", "check_against_measurements": {"summary": "The barriers were compared with published measurements on 249 pairs, whatever face was measured and with a pair's two barriers related by its measured gap, and were 0.45 eV off for electrons and 0.53 for holes (root mean square), with the largest misses on wide gaps. Their differences between two substrates under one metal beat predicting none, though for electrons only narrowly without the gaps of over 5 eV, but those between two metals on one substrate didn't: they were 0.44 eV off against 0.38, though 70% of those measured at 0.2 eV or more had the right sign. The works were compared with those of 62 pairs, mostly from liquid drops on ceramics or glass and then raised by 28% (the median by which the solid metals' calculated surface energies exceed their liquids' measured surface tensions), and were 0.76 J/m² too high on average, most of all on nitrides, SiC and diamond, and their differences were worse than predicting none (1.04 against 0.54 J/m²). The dipole is unchecked. Where two metals' barriers were calculated to differ by 0.65 eV or more, the measured difference was typically a third of that, so a ranking of metals is the calculation's, and may not hold in real contacts. The 25 electron barriers that were calculated at 0.6 eV or less, with 1.5 eV or more for holes, were 0.5 eV too low on average. About a fifth of the library was added after this comparison: most of its magnets, ordered alloys and semimetals, every crystal of over 24 atoms, and those with Pr, Nd or a noble gas. Eleven electron barriers with those metals, seven of them Cr's, were then 0.77 eV off, or 0.43 without Cr on BN, which was 2.2 eV too low. Three more were stopped unfinished.", "properties": {"electron barrier": {"bar": "missed, with an error in a change of substrate of 0.63 eV, against a bar of 0.40 and 1.31 for predicting no change", "least_change_taken_as_resolved": "0.65 eV"}, "hole barrier": {"bar": "missed, with an error in a change of substrate of 0.80 eV, against a bar of 0.40 and 1.71 for predicting no change", "least_change_taken_as_resolved": "0.8 eV"}}, "failed": {"a barrier's change between two metals on one substrate": "an error of 0.44 eV, against a bar of 0.40 and 0.38 for predicting no change", "work of separation": "an error in a change of 1.04 J/m², against a bar of 0.45 and 0.54 for predicting no change"}}, "known_limit": "Against measurements of liquid metals on crystals with a gap, this method's works of separation did worse than predicting no change. They are those of ideal, clean faces, and can be many times the measured ones, above all on diamond, SiC and nitrides.", "warnings": ["Nothing tests how far the two crystals would react in time, or whether this interface could be grown. Other faces, endings or oxygen contents can give very different values."], "substrate": {"formula": "MoS2", "space_group": "P6_3/mmc", "lattice_lengths_A": [3.175, 3.175, 12.402], "face": "(0001)", "cells_in_the_ending": 1, "outer_planes_before_relaxing": "S, Mo at 1.6 Å", "on_the_relaxed_bare_face": "each element's outermost atom lies at a depth of 0.0 Å for S and 1.6 Å for Mo", "hse06_gap_eV": 1.45, "r2scan_rvv10_gap_without_spin_orbit_coupling_eV": 1.01, "spin_orbit_coupling_included": true, "bare_ionisation_energy_eV": 5.73, "bare_electron_affinity_eV": 4.29}, "film": {"formula": "Ti5Se4", "space_group": "I4/m", "lattice_lengths_A": [9.658, 9.658, 3.485], "face": "(110)", "cells_in_the_ending": 1, "outer_planes_before_relaxing": "TiSe, Se at 0.8 Å, Ti at 1.8 Å, Ti at 2.3 Å", "on_the_relaxed_bare_face": "each element's outermost atom lies at a depth of 0.0 Å for Se and 0.3 Å for Ti", "note": "The lattice lengths are the unstrained crystal's, and the bare levels the strained film's.", "bare_work_function_eV": 3.63}, "fit": "4 cells of Ti₅Se₄(110) on 11 of MoS₂(0001), with [1-13] along [5-4-10], in 96.0 Å² and 204 atoms; the film is strained by +4.0% and −3.0% in the plane and −0.1% along its normal", "values": {"electron_barrier_eV": 0.29, "hole_barrier_eV": 1.16, "work_of_separation_J_per_m2": 0.46, "shortest_distance_across_A": 2.78, "interface_dipole_eV": -0.95}, "standard_errors": {}, "definitions": {"electron_barrier_eV": "The substrate's conduction edge less the Fermi level.", "hole_barrier_eV": "The Fermi level less the substrate's valence edge.", "work_of_separation_J_per_m2": "The energy to part the interface into two relaxed slabs, with the film still strained.", "shortest_distance_across_A": "The shortest distance between an atom of the substrate and one of the film.", "interface_dipole_eV": "How far joining raises the film's levels against the substrate's, from where a common vacuum level puts them."}, "search": ["the learned potential PET-MAD, with D3's dispersion, relaxed 32 placings, and has a work of separation of 0.71 J/m² for this one", "MoS₂ ends, before relaxing and in one cell of its face, in S, Mo at 1.6 Å", "Ti₅Se₄ ends, before relaxing and in one cell of its face, in TiSe, Se at 0.8 Å, Ti at 1.8 Å, Ti at 2.3 Å"], "other_endings": [], "bonding": "shortest distance across 2.78 Å (Ti–S, the film's atom first); contacts within 1.17 times their covalent radii and 0.7 Å of both atoms' shortest: Ti–S 2.1 per nm² at 2.78–2.98 Å", "structure": {"cell_A": [[-1.587, 8.248, 0.0], [-11.112, -2.749, 0.0], [0.0, 0.0, 50.4]], "symbols": "S Mo S S Mo S S Mo S S Mo S S Mo S S Mo S S Mo S S Mo S S Mo S S Mo S S Mo S S Mo S S Mo S S Mo S S Mo S S Mo S S Mo S S Mo S S Mo S S Mo S S Mo S S Mo S S Mo S S Mo S S Mo S S Mo S S Mo S S Mo S S Mo S S Mo S S Mo S S Mo S S Mo S S Mo S S Mo S S Mo S S Mo S S Mo S S Mo S S Mo S S Mo S S Mo S S Mo S S Mo S Se Ti Se Ti Ti Ti Se Ti Se Se Ti Se Ti Ti Ti Se Ti Se Se Ti Se Ti Ti Ti Se Ti Se Se Ti Se Ti Ti Ti Se Ti Se Se Ti Se Ti Ti Ti Se Ti Se Se Ti Se Ti Ti Ti Se Ti Se Se Ti Se Ti Ti Ti Se Ti Se Se Ti Se Ti Ti Ti Se Ti Se", "substrate_atoms": 132, "positions_from_the_learned_potential_A": [[-7.94, 0.92, 7.39], [-9.53, 1.83, 8.95], [-7.94, 0.92, 10.51], [-9.52, 1.83, 13.56], [-7.94, 0.92, 15.11], [-9.52, 1.83, 16.67], [-7.94, 0.92, 19.76], [-9.52, 1.83, 21.31], [-7.94, 0.92, 22.87], [-9.5, 1.85, 25.87], [-7.94, 0.93, 27.46], [-9.54, 1.85, 28.98], [-9.53, 3.67, 7.39], [-11.11, 4.58, 8.95], [-9.53, 3.67, 10.51], [-11.11, 4.58, 13.56], [-9.52, 3.67, 15.11], [-11.11, 4.58, 16.67], [-9.52, 3.67, 19.76], [-11.11, 4.58, 21.31], [-9.52, 3.67, 22.87], [-11.1, 4.6, 25.87], [-9.53, 3.68, 27.44], [-11.13, 4.58, 28.99], [-4.76, 0.92, 7.39], [-6.35, 1.83, 8.95], [-4.76, 0.92, 10.51], [-6.35, 1.83, 13.56], [-4.76, 0.92, 15.11], [-6.35, 1.83, 16.67], [-4.76, 0.92, 19.76], [-6.35, 1.83, 21.31], [-4.76, 0.92, 22.87], [-6.36, 1.83, 25.88], [-4.78, 0.89, 27.43], [-6.34, 1.83, 29.01], [-6.35, 3.67, 7.39], [-7.94, 4.58, 8.95], [-6.35, 3.67, 10.51], [-7.94, 4.58, 13.56], [-6.35, 3.67, 15.11], [-7.94, 4.58, 16.67], [-6.35, 3.67, 19.76], [-7.94, 4.58, 21.31], [-6.35, 3.67, 22.87], [-7.92, 4.6, 25.9], [-6.32, 3.66, 27.45], [-7.91, 4.58, 28.98], [-7.94, 6.42, 7.39], [-7.94, -0.92, 8.95], [-7.94, 6.42, 10.51], [-7.94, -0.92, 13.56], [-7.94, 6.42, 15.11], [-7.94, -0.92, 16.67], [-7.94, 6.42, 19.76], [-7.94, -0.92, 21.31], [-7.94, 6.42, 22.87], [-7.93, -0.91, 25.91], [-7.94, 6.42, 27.47], [-7.98, -0.9, 29.06], [-1.59, 0.92, 7.39], [-3.18, 1.83, 8.95], [-1.59, 0.92, 10.51], [-3.17, 1.83, 13.56], [-1.59, 0.92, 15.11], [-3.17, 1.83, 16.67], [-1.59, 0.92, 19.76], [-3.17, 1.83, 21.31], [-1.59, 0.92, 22.87], [-3.2, 1.82, 25.84], [-1.59, 0.91, 27.38], [-3.17, 1.81, 28.9], [-3.18, 3.67, 7.39], [-4.76, 4.58, 8.95], [-3.18, 3.67, 10.51], [-4.76, 4.58, 13.56], [-3.17, 3.67, 15.11], [-4.76, 4.58, 16.67], [-3.17, 3.67, 19.76], [-4.76, 4.58, 21.31], [-3.17, 3.67, 22.87], [-4.76, 4.59, 25.87], [-3.16, 3.66, 27.39], [-4.69, 4.59, 28.99], [-4.76, 6.42, 7.39], [-4.76, -0.92, 8.95], [-4.76, 6.42, 10.51], [-4.76, -0.92, 13.56], [-4.76, 6.42, 15.11], [-4.76, -0.92, 16.67], [-4.76, 6.42, 19.76], [-4.76, -0.92, 21.31], [-4.76, 6.42, 22.87], [-4.78, -0.94, 25.89], [-4.75, 6.41, 27.44], [-4.75, -0.94, 29.03], [-9.53, -1.83, 7.39], [-11.11, -0.92, 8.95], [-9.53, -1.83, 10.51], [-11.11, -0.92, 13.56], [-9.52, -1.83, 15.11], [-11.11, -0.92, 16.67], [-9.52, -1.83, 19.76], [-11.11, -0.92, 21.31], [-9.52, -1.83, 22.87], [-11.1, -0.91, 25.84], [-9.53, -1.83, 27.44], [-11.15, -0.87, 28.91], [-11.11, 0.92, 7.39], [-1.59, 4.58, 8.95], [-11.11, 0.92, 10.51], [-1.59, 4.58, 13.56], [-11.11, 0.92, 15.11], [-1.59, 4.58, 16.67], [-11.11, 0.92, 19.76], [-1.59, 4.58, 21.31], [-11.11, 0.92, 22.87], [-1.58, 4.6, 25.83], [-11.11, 0.94, 27.38], [-1.57, 4.57, 28.95], [-1.59, 6.42, 7.39], [-3.18, 7.33, 8.95], [-1.59, 6.42, 10.51], [-3.17, 7.33, 13.56], [-1.59, 6.42, 15.11], [-3.17, 7.33, 16.67], [-1.59, 6.42, 19.76], [-3.17, 7.33, 21.31], [-1.59, 6.42, 22.87], [-3.18, 7.31, 25.85], [-1.58, 6.42, 27.41], [-3.16, 7.35, 28.98], [-6.46, 7.01, 43.01], [-2.5, 3.25, 42.69], [-1.7, 0.88, 42.25], [-4.5, 7.06, 41.24], [-7.08, 5.69, 40.73], [-3.3, 1.59, 40.31], [-4.5, -0.49, 39.31], [-5.31, 5.4, 38.57], [-1.36, 1.59, 38.52], [-4.87, 6.32, 36.22], [-0.93, 2.51, 36.18], [-3.32, 1.53, 35.45], [-4.54, -0.56, 34.42], [-5.51, 4.99, 33.99], [-1.72, 0.89, 33.54], [-4.53, 7.05, 32.49], [-6.9, 6.06, 31.86], [-2.95, 2.32, 31.83], [-8.05, 0.14, 43.01], [-5.68, 4.62, 42.69], [-4.88, 2.25, 42.25], [-6.08, 0.19, 41.24], [-8.66, -1.18, 40.73], [-6.47, 2.97, 40.31], [-7.68, 0.88, 39.31], [-6.89, -1.47, 38.57], [-4.54, 2.97, 38.52], [-6.46, -0.56, 36.22], [-4.09, 3.88, 36.17], [-6.49, 2.9, 35.45], [-7.69, 0.79, 34.43], [-8.66, 6.36, 34.0], [-4.9, 2.26, 33.54], [-6.11, 0.16, 32.48], [-8.47, -0.84, 31.86], [-6.18, 3.62, 31.82], [-11.22, 1.51, 43.01], [-8.85, 5.99, 42.69], [-8.05, 3.63, 42.25], [-9.26, 1.56, 41.24], [-0.73, 2.94, 40.73], [-9.65, 4.34, 40.31], [-10.85, 2.26, 39.31], [-10.07, -0.1, 38.57], [-7.71, 4.34, 38.52], [-9.63, 0.82, 36.22], [-7.28, 5.26, 36.17], [-9.66, 4.27, 35.46], [-10.89, 2.17, 34.42], [-10.26, -0.53, 34.01], [-8.09, 3.62, 33.55], [-9.28, 1.51, 32.51], [-11.65, 0.53, 31.91], [-9.32, 5.01, 31.82], [-3.29, 5.64, 43.01], [-10.44, -0.88, 42.69], [-11.23, 5.0, 42.25], [-1.32, 5.69, 41.24], [-3.9, 4.32, 40.73], [-0.12, 0.22, 40.31], [-2.91, 6.38, 39.31], [-2.13, 4.03, 38.57], [-10.89, 5.72, 38.52], [-1.7, 4.95, 36.23], [-8.86, -1.62, 36.17], [-0.15, 0.15, 35.46], [-2.94, 6.3, 34.42], [-2.32, 3.62, 34.02], [-11.25, 4.98, 33.57], [-1.36, 5.65, 32.49], [-3.83, 4.68, 31.87], [-10.88, -1.9, 31.83]], "relaxed_positions_A": [[-7.94, 0.92, 7.39], [-9.53, 1.83, 8.95], [-7.94, 0.92, 10.51], [-9.52, 1.83, 13.56], [-7.94, 0.92, 15.11], [-9.52, 1.83, 16.67], [-7.94, 0.92, 19.76], [-9.52, 1.83, 21.31], [-7.94, 0.92, 22.87], [-9.49, 1.86, 25.9], [-7.94, 0.93, 27.5], [-9.55, 1.85, 29.01], [-9.53, 3.67, 7.39], [-11.11, 4.58, 8.95], [-9.53, 3.67, 10.51], [-11.11, 4.58, 13.56], [-9.52, 3.67, 15.11], [-11.11, 4.58, 16.67], [-9.52, 3.67, 19.76], [-11.11, 4.58, 21.31], [-9.52, 3.67, 22.87], [-11.1, 4.6, 25.91], [-9.52, 3.68, 27.47], [-11.14, 4.58, 29.01], [-4.76, 0.92, 7.39], [-6.35, 1.83, 8.95], [-4.76, 0.92, 10.51], [-6.35, 1.83, 13.56], [-4.76, 0.92, 15.11], [-6.35, 1.83, 16.67], [-4.76, 0.92, 19.76], [-6.35, 1.83, 21.31], [-4.76, 0.92, 22.87], [-6.35, 1.84, 25.94], [-4.78, 0.89, 27.47], [-6.34, 1.82, 29.05], [-6.35, 3.67, 7.39], [-7.94, 4.58, 8.95], [-6.35, 3.67, 10.51], [-7.94, 4.58, 13.56], [-6.35, 3.67, 15.11], [-7.94, 4.58, 16.67], [-6.35, 3.67, 19.76], [-7.94, 4.58, 21.31], [-6.35, 3.67, 22.87], [-7.91, 4.6, 25.95], [-6.32, 3.66, 27.5], [-7.91, 4.57, 29.03], [-7.94, 6.42, 7.39], [-7.94, -0.92, 8.95], [-7.94, 6.42, 10.51], [-7.94, -0.92, 13.56], [-7.94, 6.42, 15.11], [-7.94, -0.92, 16.67], [-7.94, 6.42, 19.76], [-7.94, -0.92, 21.31], [-7.94, 6.42, 22.87], [-7.93, -0.91, 25.96], [-7.95, 6.42, 27.53], [-7.99, -0.89, 29.12], [-1.59, 0.92, 7.39], [-3.18, 1.83, 8.95], [-1.59, 0.92, 10.51], [-3.17, 1.83, 13.56], [-1.59, 0.92, 15.11], [-3.17, 1.83, 16.67], [-1.59, 0.92, 19.76], [-3.17, 1.83, 21.31], [-1.59, 0.92, 22.87], [-3.2, 1.81, 25.88], [-1.59, 0.91, 27.41], [-3.16, 1.8, 28.93], [-3.18, 3.67, 7.39], [-4.76, 4.58, 8.95], [-3.18, 3.67, 10.51], [-4.76, 4.58, 13.56], [-3.17, 3.67, 15.11], [-4.76, 4.58, 16.67], [-3.17, 3.67, 19.76], [-4.76, 4.58, 21.31], [-3.17, 3.67, 22.87], [-4.76, 4.58, 25.92], [-3.15, 3.66, 27.43], [-4.67, 4.58, 29.06], [-4.76, 6.42, 7.39], [-4.76, -0.92, 8.95], [-4.76, 6.42, 10.51], [-4.76, -0.92, 13.56], [-4.76, 6.42, 15.11], [-4.76, -0.92, 16.67], [-4.76, 6.42, 19.76], [-4.76, -0.92, 21.31], [-4.76, 6.42, 22.87], [-4.78, -0.95, 25.95], [-4.75, 6.41, 27.49], [-4.76, -0.95, 29.1], [-9.53, -1.83, 7.39], [-11.11, -0.92, 8.95], [-9.53, -1.83, 10.51], [-11.11, -0.92, 13.56], [-9.52, -1.83, 15.11], [-11.11, -0.92, 16.67], [-9.52, -1.83, 19.76], [-11.11, -0.92, 21.31], [-9.52, -1.83, 22.87], [-11.09, -0.92, 25.87], [-9.54, -1.82, 27.48], [-11.16, -0.86, 28.96], [-11.11, 0.92, 7.39], [-1.59, 4.58, 8.95], [-11.11, 0.92, 10.51], [-1.59, 4.58, 13.56], [-11.11, 0.92, 15.11], [-1.59, 4.58, 16.67], [-11.11, 0.92, 19.76], [-1.59, 4.58, 21.31], [-11.11, 0.92, 22.87], [-1.59, 4.59, 25.86], [-11.1, 0.94, 27.41], [-1.57, 4.57, 28.99], [-1.59, 6.42, 7.39], [-3.18, 7.33, 8.95], [-1.59, 6.42, 10.51], [-3.17, 7.33, 13.56], [-1.59, 6.42, 15.11], [-3.17, 7.33, 16.67], [-1.59, 6.42, 19.76], [-3.17, 7.33, 21.31], [-1.59, 6.42, 22.87], [-3.19, 7.31, 25.89], [-1.59, 6.41, 27.44], [-3.15, 7.35, 29.01], [-6.46, 7.02, 43.06], [-2.5, 3.26, 42.75], [-1.7, 0.89, 42.3], [-4.49, 7.07, 41.29], [-7.07, 5.71, 40.78], [-3.29, 1.61, 40.37], [-4.5, -0.48, 39.37], [-5.3, 5.42, 38.63], [-1.36, 1.6, 38.58], [-4.88, 6.32, 36.25], [-0.93, 2.51, 36.18], [-3.31, 1.54, 35.48], [-4.52, -0.53, 34.46], [-5.52, 4.99, 34.01], [-1.74, 0.84, 33.56], [-4.54, 7.04, 32.53], [-6.9, 6.07, 31.9], [-2.96, 2.32, 31.87], [-8.04, 0.15, 43.06], [-5.67, 4.63, 42.75], [-4.87, 2.26, 42.3], [-6.08, 0.2, 41.29], [-8.66, -1.17, 40.78], [-6.47, 2.98, 40.37], [-7.67, 0.9, 39.37], [-6.89, -1.46, 38.63], [-4.53, 2.98, 38.58], [-6.46, -0.56, 36.25], [-4.1, 3.89, 36.17], [-6.48, 2.91, 35.48], [-7.69, 0.82, 34.46], [-8.67, 6.36, 34.02], [-4.92, 2.21, 33.56], [-6.12, 0.15, 32.53], [-8.45, -0.83, 31.86], [-6.2, 3.63, 31.86], [-11.22, 1.52, 43.06], [-8.85, 6.01, 42.75], [-8.05, 3.64, 42.3], [-9.26, 1.57, 41.29], [-0.72, 2.96, 40.78], [-9.64, 4.35, 40.37], [-10.85, 2.27, 39.37], [-10.06, -0.08, 38.63], [-7.71, 4.35, 38.58], [-9.64, 0.82, 36.25], [-7.27, 5.26, 36.17], [-9.66, 4.28, 35.5], [-10.87, 2.21, 34.44], [-10.26, -0.53, 34.03], [-8.11, 3.57, 33.58], [-9.29, 1.49, 32.54], [-11.65, 0.54, 31.96], [-9.33, 5.0, 31.86], [-3.28, 5.65, 43.06], [-10.43, -0.87, 42.75], [-11.22, 5.01, 42.3], [-1.32, 5.7, 41.29], [-3.9, 4.33, 40.78], [-0.12, 0.23, 40.37], [-2.91, 6.4, 39.37], [-2.13, 4.04, 38.63], [-10.88, 5.73, 38.58], [-1.7, 4.95, 36.25], [-8.87, -1.62, 36.17], [-0.15, 0.16, 35.49], [-2.94, 6.34, 34.45], [-2.33, 3.62, 34.04], [-11.27, 4.94, 33.6], [-1.38, 5.63, 32.53], [-3.83, 4.69, 31.91], [-10.87, -1.89, 31.87]], "largest_force_eV_per_A": 0.026}, "run_times": ["structure search with the learned potential PET-MAD and D3 (204 atoms): 247 s on 16 vCPUs (AMD EPYC).", "r²SCAN+rVV10 potentials and edges of a bulk crystal in our DFT code (6 atoms): 5 s on 16 vCPUs (Intel Xeon).", "HSE06 band edges of a bulk crystal in our DFT code (6 atoms): 6 s on 16 vCPUs (AMD EPYC).", "r²SCAN+rVV10 relaxation of a slab in our DFT code, 3 runs (72 to 204 atoms): 69 to 809 s each on 16 vCPUs (AMD EPYC).", "r²SCAN+rVV10 single point of a slab in our DFT code (204 atoms): 271 s on 60 vCPUs (AMD EPYC).", "r²SCAN+rVV10 single point of a slab in our DFT code, 2 runs (72 to 132 atoms): 62 to 224 s each on 16 vCPUs (AMD EPYC)."]}